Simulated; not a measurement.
{"reaction": "V(N(CH3)2)4 + BH3 → VH(N(CH3)2)3 + BH2N(CH3)2", "what": "Exchange of ligands in the gas: N(CH3)2 on V changes places with H on the B of BH3.", "about": "One reaction of two uncharged molecules in the gas. The first is a precursor for atomic layer or chemical vapour deposition, a fragment of one or the product of its earlier exchanges, and the other a co-reactant, etchant, by-product or radical that it may meet. Such reactions run where doses overlap, and are only analogues of those on a surface. The reaction was listed by rule, so the same pair may react faster in another way, and its molecules may never have been made. Each is taken as a monomer, though some, such as BH3 and many of Al's, dimerise. Formulas show which atoms are joined, and no multiple bonds.", "method": {"program": "PySCF 2.15.1, in Gaussian basis sets with density fitting. Elements beyond Kr have scalar-relativistic core potentials, and lighter ones no relativity.", "search": "The learned potential OrbMol-v2 searched each molecule's shapes, conformers and spins. It sought the path from random guesses with the bonds half made, and by drawing the free molecules together, and followed each saddle down on both sides. Isomers of one complex are taken to interconvert freely.", "structures": "The lowest few forms of each molecule and the lowest path's saddles were relaxed in ωB97X-D3(BJ), in def2-TZVP with def2-SVP on C and H. So were that path's intermediates, and the reactants' complex and the deepest one where the potential binds them by over 34 kJ/mol, in one whole spin. That functional also gave the harmonic vibrations (by finite differences), the dipoles, the Mayer bond orders and the Hirshfeld charges, whose free atoms are spherical, spin-restricted Hartree–Fock ones.", "energies": "Single points on those structures in def2-TZVPD, with no counterpoise correction. ωB97M-V is the main method, and each molecule has the spin that is lowest in it. Open shells are unrestricted, and so is a singlet saddle, pair's complex or molecule with a partly filled d shell, where ωB97X-D3(BJ) finds that lower. Those states were tested for stability only in that functional, from which the others start. The d⁰ molecules of Cr, Ru and Os were tested too, unless a doubt says otherwise, but are taken as open shells only where all four functionals prefer that by 8 kJ/mol or more, since exact exchange favours it. Other singlet molecules are restricted and untested. r²SCAN has no exact exchange, and usually puts barriers too low. Spin–orbit coupling is left out, but for the levels of free O, OH and halogen atoms, which are from separate first-order PBE0 runs in our DFT code.", "thermal_terms": "Ideal gases at 1 bar, of rigid rotors with unscaled harmonic vibrations, each in one conformer. The entropy of modes under about 100 cm⁻¹ is damped by Grimme's formula. All the methods share these terms.", "rates": "Transition-state theory from the free reactants over each saddle, with Eckart's tunnelling. That is in series with their meeting, as hard spheres 5 Å across, and with the products' parting, by detailed balance with such a meeting (or for a single product, with its falling apart at kT/h). They're forward rates, in the limit of high pressure, with any complex in a steady state. An error of 10 kJ/mol changes one eightfold at 300 °C. The shared entropies' error can be tenfold too, and isn't in the spread."}, "known_errors": ["Against measurements on small molecules, ωB97M-V missed three of our five marks. Its reaction enthalpies are off by 7 kJ/mol on average (8%) in 27 cases with no transition metal, which passed, and by 20 (24%) in 14 with one, which missed. Its 16 rates of abstraction are off threefold on average, which passed. Its 12 other rates are off twentyfold, and their changes between like cases by 106%, which missed. The worst are its only two of transition metals: Ti(NMe2)4 with NH3 is ten million times too slow, for no known reason, and Fe(CO)4 with H2, which changes spin, 20,000 times too fast. Its 20 activation energies are off by 7 kJ/mol (42%), which missed. In that order CCSD(T), which lacks that Ti case, is off by 6%, 16%, elevenfold, eightfold and 21%. Four more cases have no calculated rate. Nearly all the rates are of silanes and germanes, and none is of Mo, W, Ru, Rh or Ir, nor of an exchange between centres, a silylation, an addition to an oxo or a transfer of O.", "In 47 random cases with a rate, most of them small, a separate search from other random starts gave one over ten times higher in 1 (2%), by 300,000 times, and over ten times lower in 2.", "DFT refines only the potential's lowest saddle for a stage, unless that fails. "], "molecules": {"V(N(CH3)2)4": {"spin": "doublet", "reacting_bonds": ["V–N 1.85 Å, order 0.95"], "charges_e": ["V +0.43"], "dipole_D": 0.0, "symmetry_number": 4}, "BH3": {"spin": "singlet", "reacting_bonds": ["B–H 1.20 Å, order 0.98"], "charges_e": ["B +0.18"], "dipole_D": 0.0, "symmetry_number": 6}, "VH(N(CH3)2)3": {"spin": "doublet", "reacting_bonds": ["V–H 1.66 Å, order 0.94"], "charges_e": ["V +0.36"], "dipole_D": 2.01, "symmetry_number": 1}, "BH2N(CH3)2": {"spin": "singlet", "reacting_bonds": ["B–N 1.39 Å, order 1.45"], "charges_e": ["B +0.10"], "dipole_D": 2.03, "symmetry_number": 2}}, "reaction_enthalpy_at_298_K_kJ_mol": {"ωB97M-V": -74.2, "PW6B95-D3(BJ)": -72.9, "PBE0-D3(BJ)": -71.5, "r²SCAN-D4": -66.0, "range": "8.2 kJ/mol, 12% of their mean size", "signs": "agree"}, "of_which_zero_point_kJ_mol": 9.2, "reaction_entropy_at_298_K_J_mol_K": 30.6, "ωB97M-V_reaction_free_energy_at_1_bar_kJ_mol": {"100 °C": -86.1, "200 °C": -89.8, "300 °C": -93.6, "400 °C": -97.4}, "paths": [{"whole_spin": "doublet", "tries": 272, "path": "The lowest found. A lower one may exist.", "stages": [{"imaginary_mode_cm-1": "113i", "enthalpy_over_the_free_reactants_at_298_K_kJ_mol": {"ωB97M-V": -7.6, "PW6B95-D3(BJ)": -9.5, "PBE0-D3(BJ)": -6.9, "r²SCAN-D4": -6.4, "range": "3.1 kJ/mol, of values near zero", "signs": "agree"}, "of_which_zero_point_kJ_mol": 6.2, "entropy_at_298_K_J_mol_K": -119.2, "parting": ["V–N 1.86 Å, order 0.87", "B–H 1.19 Å, order 0.97"], "forming": ["V–H 3.78 Å, order 0.00", "B–N 3.33 Å, order 0.00"], "charge_on_the_first_reactants_atoms_e": 0.05, "spin_on_them": 1.0, "structure_Å": "V 0.00 0.00 0.00; C -1.52 1.22 -2.17; H -2.25 0.50 -1.78; H -1.98 2.23 -2.16; H -1.32 0.96 -3.23; N -0.31 1.20 -1.38; C 0.74 2.03 -1.93; H 1.66 1.95 -1.32; H 0.44 3.10 -1.95; H 1.00 1.74 -2.97; C -1.73 -1.38 1.84; H -1.67 -1.02 2.89; H -2.71 -1.89 1.73; H -0.94 -2.12 1.69; N -1.59 -0.29 0.90; C -2.55 0.78 1.14; H -2.36 1.62 0.45; H -2.48 1.17 2.17; H -3.59 0.43 0.98; C 1.89 -0.02 2.18; H 1.42 0.08 3.18; H 1.88 -1.08 1.91; H 2.95 0.30 2.28; N 1.20 0.77 1.18; C 1.11 2.17 1.55; H 0.52 2.73 0.80; H 2.11 2.64 1.60; H 0.62 2.31 2.53; C 2.10 -1.85 -0.79; H 2.50 -2.68 -0.18; H 2.67 -0.94 -0.53; H 2.31 -2.09 -1.85; N 0.69 -1.64 -0.54; C -0.13 -2.79 -0.90; H 0.05 -3.12 -1.94; H -1.20 -2.54 -0.80; H 0.09 -3.66 -0.25; B 0.32 -1.51 -3.85; H 0.88 -2.52 -4.17; H -0.88 -1.50 -3.80; H 0.94 -0.52 -3.62"}, {"saddle_between": "an intermediate with both the old and the new bonds and the products' complex, by descents in DFT", "imaginary_mode_cm-1": "118i", "enthalpy_over_the_free_reactants_at_298_K_kJ_mol": {"ωB97M-V": -73.7, "PW6B95-D3(BJ)": -81.0, "PBE0-D3(BJ)": -85.3, "r²SCAN-D4": -79.9, "range": "11.6 kJ/mol, 15% of their mean size", "signs": "agree"}, "of_which_zero_point_kJ_mol": 11.8, "entropy_at_298_K_J_mol_K": -132.3, "parting": ["V–N 3.54 Å, order 0.03", "B–H 1.70 Å, order 0.28"], "forming": ["V–H 1.67 Å, order 0.68", "B–N 1.42 Å, order 1.25"], "other_bonds_between_the_two": ["V–B 3.04 Å, order 0.19"], "charge_on_the_first_reactants_atoms_e": 0.21, "spin_on_them": 1.01, "structure_Å": "V 0.00 0.00 0.00; C -1.80 0.89 -2.13; H -2.54 0.64 -1.36; H -1.96 1.93 -2.46; H -1.97 0.23 -3.00; N -0.46 0.71 -1.61; C 0.59 0.98 -2.58; H 1.58 0.73 -2.16; H 0.60 2.04 -2.88; H 0.45 0.36 -3.49; C -1.64 -0.82 2.15; H -1.38 -0.45 3.16; H -2.69 -1.15 2.16; H -1.01 -1.70 1.93; N -1.42 0.20 1.14; C -2.13 1.44 1.39; H -1.90 2.18 0.61; H -1.85 1.88 2.37; H -3.23 1.28 1.40; C 1.90 0.24 2.07; H 1.68 0.97 2.88; H 1.36 -0.70 2.30; H 2.98 0.00 2.10; N 1.50 0.75 0.77; C 2.11 2.02 0.45; H 1.72 2.41 -0.50; H 3.21 1.93 0.36; H 1.91 2.78 1.24; C 3.49 -1.47 -0.81; H 4.45 -1.87 -1.19; H 3.55 -1.39 0.28; H 3.38 -0.44 -1.22; N 2.39 -2.33 -1.18; C 2.29 -2.58 -2.60; H 2.09 -1.65 -3.17; H 1.48 -3.29 -2.80; H 3.23 -3.01 -3.00; B 1.35 -2.71 -0.28; H 0.58 -3.57 -0.62; H 1.55 -2.53 0.90; H 0.06 -1.62 -0.42"}], "lowest_complexes_found": [{"what": "an intermediate with both the old and the new bonds", "enthalpy_over_the_free_reactants_at_298_K_kJ_mol": {"ωB97M-V": -176.9, "PW6B95-D3(BJ)": -182.5, "PBE0-D3(BJ)": -185.4, "r²SCAN-D4": -181.4, "range": "8.5 kJ/mol, 5% of their mean size", "signs": "agree"}, "entropy_at_298_K_J_mol_K": -180.0, "parting": ["V–N 2.02 Å, order 0.56", "B–H 1.26 Å, order 0.68"], "forming": ["V–H 1.93 Å, order 0.32", "B–N 1.56 Å, order 0.71"], "other_bonds_between_the_two": ["V–B 2.48 Å, order 0.21"], "charge_on_the_first_reactants_atoms_e": 0.26, "spin_on_them": 0.98}]}], "rates": {"°C": [100, 200, 300, 400], "log10_rate_constant_cm3_per_molecule_and_s": {"ωB97M-V": [-11.6, -11.6, -11.6, -11.5], "PW6B95-D3(BJ)": [-11.3, -11.4, -11.4, -11.4], "PBE0-D3(BJ)": [-11.7, -11.7, -11.7, -11.6], "r²SCAN-D4": [-11.8, -11.7, -11.7, -11.6], "range": [0.5, 0.3, 0.3, 0.2]}, "ωB97M-V_log10_chance_per_collision": [-2.4, -2.4, -2.5, -2.5], "ωB97M-V_limited_at_300_°C_by": "a saddle", "ωB97M-V_tunnelling_factor_at_the_highest_saddle": [1.0, 1.0, 1.0, 1.0]}, "doubts": ["Some of these results are doubtful; see the notes after them."], "notes_on_the_results": {"doubts": ["DFT didn't confirm the potential's lowest saddle for a stage of the doublet path, so the one given is from its next, which was up to 39 kJ/mol higher.", "Its highest saddle lies below the free reactants in electronic energy, where transition-state theory overstates the rate. No barrier was sought on the way into the complex before it."]}, "run_times": ["search over shapes, conformers and spins, with the learned potential OrbMol-v2, 2 runs (29 to 37 atoms): 144 to 221 s each on 16 vCPUs (AMD EPYC).", "ωB97X-D3(BJ) relaxations and vibrations, and single points in four functionals, in PySCF, 2 runs (29 to 37 atoms): 4,720 to 9,527 s each on 16 vCPUs (AMD EPYC).", "search over shapes, conformers and spins, with the learned potential OrbMol-v2, 2 runs (4 to 12 atoms): 12 to 28 s each on 4 vCPUs (AMD EPYC).", "ωB97X-D3(BJ) relaxations and vibrations, and single points in four functionals, in PySCF, 2 runs (4 to 12 atoms): 14 to 255 s each on 4 vCPUs (AMD EPYC).", "search for a reaction's path, with the learned potential OrbMol-v2, 2 runs (41 atoms): 5,890 to 6,329 s each on 16 vCPUs (AMD EPYC).", "ωB97X-D3(BJ) saddle search and vibrations, and single points in four functionals, in PySCF, 2 runs (41 atoms): 19,423 to 54,359 s each on 32 vCPUs (AMD EPYC).", "ωB97X-D3(BJ) relaxation of a complex, its vibrations, and single points in four functionals, in PySCF (41 atoms): 7,276 s on 32 vCPUs (AMD EPYC)."]}